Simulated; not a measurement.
{"property": "migration barrier, by several methods", "host": "NaBr", "host_structure": "rock-salt", "defect": "vacancy of Br", "charge": 1, "unpaired_electrons": 0, "definition": "One hop of an atom of Br into the fully charged vacancy, over the shortest distance between two sites of that element (in r²SCAN's perfect crystal, 4.21 Å), counted from the lower of its two ends. It had one elastic band, and no other path or form was sought, so it needn't be the barrier to long-range diffusion. That charge needn't be the stable one.", "in_every_method": "The structures are r²SCAN's, in fixed supercells on the host's r²SCAN lattice, and the other methods' values are at those. A method shares the doubts of those that it builds on. There is no zero-point, thermal or spin–orbit term, and the two functionals have no added dispersion term. The supercells have no spin polarisation. A charged cell has a uniform background, and no correction, which would nearly cancel in a barrier.", "check_against_measurements": "The measured barriers were in cubic halides, LiH, MgO and SrTiO₃, and all but one were under 1 eV, so they say little of other oxides, nitrides or higher charges, whose errors may be several times as large.", "methods": [{"method": "r²SCAN", "program": "dft", "how": "Plane-wave PAW DFT at 520 eV, in 216 sites. The structures were relaxed with Γ alone, and the value is from single points with one mean-value k-point.", "known_error": "It missed 18 measured barriers of vacancies in simple salts and oxides by 0.10 eV on average (at worst 0.34 too low).", "barrier_eV": 0.78, "energies_of_the_band's_images_as_relaxed_eV": [0.0, 0.14, 0.56, 0.78, 0.56, 0.14, 0.0]}, {"method": "HSE06", "program": "dft", "how": "r²SCAN's value, plus the change from r²SCAN to HSE06 in self-consistent single points, in 64 sites at 520 eV with one mean-value k-point.", "known_error": "It missed 18 measured barriers of vacancies in simple salts and oxides by 0.12 eV on average (at worst 0.38 too low).", "barrier_eV": 0.72}, {"method": "RPA+ on r²SCAN's orbitals", "program": "dft", "how": "r²SCAN's value, plus the change from r²SCAN to exact exchange with random-phase correlation and a local short-range correction, evaluated once on r²SCAN's orbitals. That is for the whole cell of 64 sites at 500 eV, without the cores' correlation, at the one k-point (½, ½, 0).", "known_error": "It missed 18 measured barriers of vacancies in simple salts and oxides by 0.09 eV on average (at worst 0.33 too low). Another k-point moved its change by up to 0.24 eV in a test with a small gap, and by 0.03 or less in four others.", "barrier_eV": 0.79, "each_run_with_its_scf": ["10.1 minutes on 32 vCPUs, with 17 GiB", "10.2 minutes on 32 vCPUs, with 17 GiB"]}, {"method": "RPA+ on HSE06's orbitals", "program": "dft", "how": "HSE06's value, plus the change from HSE06 to exact exchange with random-phase correlation and a local short-range correction, evaluated once on HSE06's orbitals. That is for the whole cell of 64 sites at 500 eV, without the cores' correlation, at the one k-point (½, ½, 0).", "known_error": "It missed 18 measured barriers of vacancies in simple salts and oxides by 0.09 eV on average (at worst 0.34 too low). Other k-points moved its change by up to 0.05 eV in five hops in Si and Ge.", "barrier_eV": 0.79, "each_run_with_its_scf": ["14.6 minutes on 32 vCPUs, with 20 GiB", "13.6 minutes on 32 vCPUs, with 20 GiB"]}, {"method": "CCSD(T) embedded in RPA+", "program": "dft", "how": "The value in RPA+ on HSE06's orbitals, plus the change when coupled cluster with singles, doubles and perturbative triples replaces it for 64 electrons on and around 1 Br and 7 Na, in the same cell and at the same k-point. It keeps about 8 to 11 virtual natural orbitals for each occupied one, with an MP2 correction for more. The rest of the crystal stays in RPA+.", "known_error": "It missed 18 measured barriers of vacancies in simple salts and oxides by 0.09 eV on average (at worst 0.34 too low). A larger region or more virtual orbitals moved it by up to 0.03 eV in five simple closed-shell hops.", "barrier_eV": 0.79, "each_run_with_its_scf_and_rpa": ["48.9 minutes on 32 vCPUs, with 40 GiB", "50.6 minutes on 32 vCPUs, with 40 GiB"]}], "warnings_in_those_runs": {"correlation_precision": "With these settings, the correlated method runs partly below double precision."}, "structures": {"about": "r²SCAN's places in the smaller cell, in Å, of the atoms near the change, at the minimum and then at the saddle, where like atoms are paired by nearness. A star marks CCSD(T)'s region.", "unit_cell_ang": [[5.95, 0.0, 0.0], [0.0, 5.95, 0.0], [0.0, 0.0, 5.95]], "supercell_ang": [[11.9, 0.0, 0.0], [0.0, 11.9, 0.0], [0.0, 0.0, 11.9]], "atoms": ["Br* 0.00 0.00 0.00 → -1.43 0.03 1.43", "Na* -2.92 0.00 -0.26 → -3.29 0.00 -0.44", "Na* 0.26 0.00 2.92 → 0.44 0.00 3.29", "Na* 0.07 2.98 -0.07 → -0.08 3.02 0.08", "Na* 0.07 -2.98 -0.07 → -0.07 -3.04 0.07", "Na* 0.08 0.00 -3.03 → 0.03 0.00 -3.11", "Na* 3.03 0.00 -0.08 → 3.11 0.00 -0.03", "Na* -2.92 3.17 2.92 → -2.77 3.02 2.77"]}, "run_times": ["r²SCAN relaxation of the crystal, in the DFT code (8 atoms): 9 s on 16 vCPUs (AMD EPYC).", "r²SCAN relaxation, in the DFT code, 4 runs (63 to 215 atoms): 12 to 53 s each on 16 vCPUs (AMD EPYC).", "r²SCAN elastic band, in the DFT code, 2 runs (63 to 215 atoms): 46 to 131 s each on 32 vCPUs (AMD EPYC).", "r²SCAN single point, in the DFT code, 4 runs (63 to 215 atoms): 7 to 62 s each on 16 vCPUs (AMD EPYC).", "HSE06 single point, in the DFT code, 2 runs (63 atoms): 47 to 54 s each on 16 vCPUs (AMD EPYC).", "RPA+ single point on r²SCAN's orbitals, in the DFT code, 2 runs (63 atoms): 609 to 615 s each on 32 vCPUs (AMD EPYC).", "RPA+ single point on HSE06's orbitals, in the DFT code, 2 runs (63 atoms): 814 to 876 s each on 32 vCPUs (AMD EPYC).", "CCSD(T) within RPA+ single point on HSE06's orbitals, in the DFT code, 2 runs (63 atoms): 2,932 to 3,037 s each on 32 vCPUs (AMD EPYC)."]}